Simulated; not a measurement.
{"formula": "Dy4Zr3O12", "space_group": "P-1", "property": "refractive index and optical absorption", "method": {"name": "r²SCAN by independent particles, moved to HSE06's gap, without excitons, local fields, phonons or spin–orbit coupling", "program": "our DFT code", "known_error": "We have no test with 4f electrons held in the core, and in our tests on 54 other crystals with direct gaps over 1.2 eV, it missed the refractive index measured below the gap by 3% on average."}, "notes": ["The 4f electrons of Dy are held in the core, so every transition from or to them is missing, and the real crystal can absorb light below these onsets.", "Coordinates of k are in the reciprocal axes of the conventional cell.", "The remaining notes are on the crystal's structure and ground state.", "Dy is calculated as trivalent, with its 4f electrons held in the core, so their moment and levels are left out. Its PAW file is pslibrary's, regenerated with an added f projector that was set by agreement with VASP.", "The gap in r²SCAN is usually too narrow, but the 4f levels that are left out, above all Pr's and Tb's, can really lie inside a wide gap, and make the real one narrower still."], "caution": "The crystal's structure or ground state is in some doubt; see the notes after the results.", "values": {"refractive_index_at_long_wavelengths": 1.99, "electronic_permittivity": 3.96, "refractive_index_at_589_nm": 2.02, "refractive_index_at_589_nm_by_polarisation": {"at 42° from c": 2.0, "at 44° from b": 2.03, "at 46° from b": 2.04}, "birefringence_at_long_wavelengths": 0.043, "birefringence_at_589_nm": 0.046, "abbe_number": 44, "onset_of_direct_absorption_at_1_per_μm_eV": 5.97, "onset_above_band_gap_eV": 0.15, "onset_of_direct_absorption_at_10_per_μm_eV": 6.31, "direct_absorption_at_589_nm_per_μm": 0, "efficiency_of_an_ideal_solar_cell_0.5_μm_thick_by_direct_absorption_percent": 0.0}, "structure": {"cell": {"a": 6.306, "b": 6.368, "c": 6.548, "alpha": 99.93, "beta": 98.48, "gamma": 99.63}, "sites": [["Dy", "2i", 0.3026, 0.1345, 0.6106], ["Dy", "2i", 0.3865, 0.6993, 0.8656], ["Zr", "1a", 0, 0, 0], ["Zr", "2i", 0.1522, 0.6028, 0.3303], ["O", "2i", 0.023, 0.6786, 0.8831], ["O", "2i", 0.0783, 0.9129, 0.3051], ["O", "2i", 0.1716, 0.4307, 0.5747], ["O", "2i", 0.3142, 0.0654, 0.9402], ["O", "2i", 0.4121, 0.8114, 0.5651], ["O", "2i", 0.4147, 0.5834, 0.1797]], "relaxed_in": "r²SCAN", "starting_structure": "a guess, made by putting other elements into another crystal's structure, and relaxing or resizing it with learned potentials"}, "ground_state": {"method": "r²SCAN", "program": "our DFT code", "energy_above_hull_meV_per_atom": 0, "magnetic_order_without_4f_moments": "none"}, "notes_on_the_results": {"notes": ["Every transition is moved up by 1.10 eV, which makes the least direct gap 5.96 eV, as in HSE06. The band gap in HSE06 is 5.83 eV, and without phonons nothing is absorbed between the two.", "The transition across r²SCAN's least direct gap, at the zone-boundary point k = (0.5, 0, 0), is weak: its Kane energy 2|p|²/m is 0.07 eV, as a mean over polarisations. The first transition at that point whose mean Kane energy is 1 eV or more lies 1.77 eV higher.", "Some polarisation reaches 1 per μm at 5.96 eV, and at 6.05 eV all of them do, a spread of 0.08 eV. The first polarisation lies at 31° from c and the last at 38° from a, 86° apart.", "Up to 13 eV, the mean ε₂, smoothed by 0.1 eV, has peaks of 5.2 at 7.7 eV and 6.1 at 10.6 eV.", "The onsets share the error of HSE06's gap. In our tests on crystals other than halides to which it gave 4 to 6 eV, HSE06 missed 14 measured band gaps by 0.4 eV on average, nearly always too narrow, and 28 edges of absorption by as much, either way.", "The remaining notes are on the crystal's structure and ground state.", "Learned potentials relaxed some other structures of this formula and put them higher, and DFT didn't calculate them, so one may still be lower."]}, "run_times": {"this_property": ["Our DFT code, HSE06 single point with band energies (19 atoms, 3×3×3 k-mesh, bands at 10 k-points): 4.4 min on 16 vCPUs (Intel Xeon).", "Our DFT code, r²SCAN single point with independent-particle optics (19 atoms, 75 k-points, 167 bands, k·p interpolation between the k-points): 40 s on 16 vCPUs (Intel Xeon).", "Our DFT code, r²SCAN single point with independent-particle optics (19 atoms, 75 k-points, 1 k-point for the optics, 71 empty bands): 23 s on 16 vCPUs (Intel Xeon).", "Together these used 87 vCPU-minutes."]}}